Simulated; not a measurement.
{"property": "cleavage with guests", "host": "TiN", "host_structure": "rock-salt", "plane": "(1 0 0)", "guest": "Si on Ti sites", "coverage": "2.79 per nm², which is 1 in 4 of the plane's own cells", "series": ["The cleavage of rock-salt TiN on (1 0 0), with guests on Ti sites, 1 in 4 cells", "The cleavage of rock-salt TiN on (1 0 0), with Si on Ti sites"], "definition": "The guests lie in an ordered sheet at the cut. The work of separation is the energy to part the crystal at a cut, per unit area, and so is the sum of the two new faces' energies. The rigid one moves the two sides apart with no atom relaxed, and the traction is its slope with the opening. The relaxed work's change for each guest is the guest's energy on the new face less that in the crystal, which is the segregation energy in Rice and Wang's theory of embrittlement. A negative one weakens the crystal. The number of guests is fixed, as in a fast fracture, and every cell is neutral. The relaxed work takes them from their lowest form in the crystal to their lowest on a face, and the rigid one parts the crystal as it has relaxed around them. The rigid values are those of one cut. The cut one layer further along, or one that leaves the guests on the other half, can be weaker. Other defects of the same atoms in the crystal, such as an interstitial guest beside a vacancy, weren't searched, and may be lower. The z axis is the plane's normal, so a slab's upper face is (1 0 0).", "method": "r²SCAN in VASP 6.6.1 (a patched build), on 48 sites that are 12.7 Å thick, in a cell of 5.98 × 5.98 Å, with about 12.5 Å of vacuum once they're apart. The learned potential PET-MAD ranked the plane's cuts, of which r²SCAN's lowest was taken, and searched the clean faces for a reconstruction in this cell. It then relaxed the guest from the faces' outermost Ti sites, and from each sort of Ti site in the crystal, in 22 relaxations. r²SCAN relaxed the lowest forms, and every value and structure here is DFT's. In the crystal the plane's lattice and the cell's lean were held, and its height relaxed on the coarser mesh, so the traction at no opening isn't quite zero. The guest was given no moment of its own in its relaxations. In the guest's relaxations, the host's own atoms were given moments only on a face whose clean form has some. Proposed forms in which a layer peels off were left out, since in a metastable crystal they begin another phase. So were clean faces on which the search's heat or hard shakes had put an atom on another element's site, or sunk one metal below another, which takes diffusion. The slab's middle, with 16 of its atoms, was held as in the crystal. The rest was relaxed on 16 k-points, and the energy is on 49 k-points, with Methfessel–Paxton smearing of 0.2 eV and, where its faces differ, a dipole correction. A relaxation had that only if the slab has a gap and its two vacuum levels differ by over 1 eV. The closed cell has the same points in the plane, and its cut was opened by lengthening its third vector, with fewer points along that as it opens, which can move the curve's tail by up to 3% of the work. All values are from plane waves to 600 eV and the PAW datasets Ti_sv_GW, N_GW_new and Si. Stresses were corrected for the basis's Pulay stress. Moments, parallel on each face, were tried on any d elements among the atoms that lose bonds, and then also on any C or N that loses about three or more. A magnetic state is given if it's over 4 meV lower, so where moments are just setting in, a traction can be too high by a few per cent of the peak. PBEsol, RPBE and r²SCAN+rVV10 repeated the key energies, and the traction at r²SCAN's peak, as single points on its structures, strained to their own lattices, but for r²SCAN+rVV10, which is on r²SCAN's. The other functionals had the starting moments of r²SCAN's magnetic states, and tried no others. Bader's charges are from critic2. Neighbours are listed out to 2.58 Å, or to 1.22 times the nearest one's distance if that is more, and gaps are those on the k-mesh. There is no spin–orbit coupling, zero-point motion or temperature.", "known_errors": "Values of this sort haven't been checked against measurements. In a few tests, a finer k-mesh, a thicker slab or single points in a second code, our DFT code, moved a guest's change in the relaxed work by about 0.01 eV, or under 1% of its cell's work. A harder search of 9 random cases moved none by over 0.01 eV. Those forms are included, but a face, or a guest on a site, may have a lower one too. The changes in the rigid work and the traction depend far more on the guest's form, and on how it lies to the cut: with N in AlN, two equally low forms give the first as 0.0 and −1.0 eV. ", "change_in_the_relaxed_work_eV_per_guest": {"r2SCAN": 0.09, "PBEsol": 0.1, "RPBE": 0.13, "r2SCAN+rVV10": 0.06}, "agreement_on_that_change": "The methods agree on the sign. They span 0.07 eV, or 74% of their mean size.", "change_in_the_relaxed_work_percent": {"r2SCAN": 1.3, "PBEsol": 1.6, "RPBE": 2.7, "r2SCAN+rVV10": 0.8}, "change_in_the_rigid_work_eV_per_guest": {"r2SCAN": -0.05, "PBEsol": -0.06, "RPBE": -0.07, "r2SCAN+rVV10": -0.05}, "change_in_the_peak_traction_percent": {"r2SCAN": 3.6, "PBEsol": 2.6, "RPBE": 3.4, "r2SCAN+rVV10": 3.1}, "agreement_on_the_traction's_change": "The methods agree on the sign. They span 1 percentage points, or 31% of their mean size.", "relaxed_work_of_separation_J_per_m2": {"with_guests": {"r2SCAN": 3.0, "PBEsol": 3.03, "RPBE": 2.1, "r2SCAN+rVV10": 3.61}, "clean": {"r2SCAN": 2.96, "PBEsol": 2.98, "RPBE": 2.04, "r2SCAN+rVV10": 3.58}}, "peak_traction_GPa": {"with_guests": {"r2SCAN": 33.2, "PBEsol": 34.4, "RPBE": 27.8, "r2SCAN+rVV10": 35.0}, "clean": {"r2SCAN": 32.0, "PBEsol": 33.5, "RPBE": 26.9, "r2SCAN+rVV10": 34.0}}, "cut": {"bonds_broken_in_the_cell": "8 Ti–N of 2.12 Å", "outermost_atoms": "4 Ti + 4 N on both faces", "gap_between_its_atomic_planes_ang": 2.12}, "perfect_crystal_r2SCAN": {"space_group": "Fm-3m (225)", "conventional_cell_to_which_the_indices_refer": {"a_ang": 4.231}, "atoms": [{"element": "Ti", "neighbours_ang": "6 N at 2.116", "bader_charge_e": 1.83}, {"element": "N", "neighbours_ang": "6 Ti at 2.116", "bader_charge_e": -1.83}]}, "guest_in_the_crystal_r2SCAN": {"distance_from_the_cut's_middle_ang": 1.05, "neighbours_ang": "2 N at 1.922, 4 N at 1.962", "bader_charge_e": 2.99, "expansion_along_the_normal_on_the_coarser_mesh_ang": -0.03, "that_on_the_finer_mesh_estimated_from_its_remaining_stress_ang": -0.06, "starts_on_the_coarser_mesh": [{"start": "one of the search's", "ended": "as the one given"}], "structure": {"cell_ang": [[5.984, 0.0, 0.0], [0.0, 5.984, 0.0], [0.0, 0.0, 12.659]], "atoms_ang": ["Ti 2.963 2.963 1.056", "N -1.496 1.496 1.050", "Ti 4.488 4.488 3.213", "N -0.003 2.995 3.159", "Ti 5.980 5.980 5.275", "N 1.496 4.488 5.275", "Ti 7.480 7.480 7.442", "N 2.995 5.981 7.391", "Ti 8.947 8.947 9.494", "N 4.488 7.480 9.500", "N 5.876 9.085 11.604", "Ti 2.963 6.013 1.056", "N -1.496 4.488 0.867", "Ti 4.488 7.480 3.157", "N -0.003 5.981 3.159", "Ti 5.980 8.981 5.275", "N 1.496 7.480 5.275", "Ti 7.480 10.472 7.393", "N 2.995 8.979 7.391", "Ti 8.947 11.997 9.494", "N 4.488 10.472 9.682", "Ti 10.472 13.464 11.604", "N 5.876 11.860 11.604", "Ti 6.013 2.963 1.056", "N 1.496 1.496 1.026", "Ti 7.480 4.488 3.157", "N 2.995 2.995 3.159", "Ti 8.981 5.980 5.275", "N 4.488 4.488 5.275", "Ti 10.472 7.480 7.393", "N 5.981 5.981 7.391", "Ti 11.997 8.947 9.494", "N 7.480 7.480 9.524", "Ti 13.464 10.472 11.604", "N 9.085 9.085 11.604", "Ti 6.013 6.013 1.056", "N 1.496 4.488 1.050", "Ti 7.480 7.480 3.107", "N 2.995 5.981 3.159", "Ti 8.981 8.981 5.275", "N 4.488 7.480 5.275", "Ti 10.472 10.472 7.337", "N 5.981 8.979 7.391", "Ti 11.997 11.997 9.494", "N 7.480 10.472 9.500", "Ti 13.464 13.464 11.604", "N 9.085 11.860 11.604", "Si 10.472 10.472 11.604"]}}, "guest_on_a_face_r2SCAN": {"face": "upper", "height_over_the_host's_outermost_atom_ang": -0.17, "neighbours_ang": "1 N at 1.819, 4 N at 1.993", "bader_charge_e": 2.69, "work_function_eV": {"upper_face": 2.98, "lower_face": 2.75}, "starts_on_the_coarser_mesh": [{"start": "one of the search's", "ended": "as the one given"}], "structure": {"cell_ang": [[5.984, 0.0, 0.0], [0.0, 5.984, 0.0], [0.0, 0.0, 23.1]], "atoms_ang": ["Ti 2.991 2.989 6.374", "N -1.495 1.495 6.202", "Ti 4.489 4.487 8.395", "N 0.001 2.991 8.359", "Ti 5.985 5.983 10.481", "N 1.497 4.487 10.481", "Ti 7.481 7.479 12.597", "N 2.993 5.983 12.597", "Ti 8.938 8.936 14.688", "N 4.489 7.479 14.697", "N 5.893 9.068 16.827", "Ti 2.991 5.985 6.374", "N -1.495 4.487 6.211", "Ti 4.489 7.479 8.375", "N 0.001 5.984 8.359", "Ti 5.985 8.975 10.481", "N 1.497 7.479 10.481", "Ti 7.481 10.471 12.597", "N 2.993 8.975 12.597", "Ti 8.938 12.007 14.688", "N 4.489 10.471 14.841", "Ti 10.473 13.464 16.659", "N 5.893 11.875 16.827", "Ti 5.987 2.989 6.374", "N 1.497 1.495 6.204", "Ti 7.481 4.487 8.375", "N 2.993 2.991 8.359", "Ti 8.977 5.983 10.481", "N 4.489 4.487 10.481", "Ti 10.473 7.479 12.597", "N 5.985 5.983 12.597", "Ti 12.008 8.936 14.688", "N 7.481 7.479 14.704", "Ti 13.465 10.471 16.659", "N 9.069 9.068 16.827", "Ti 5.987 5.985 6.374", "N 1.497 4.487 6.202", "Ti 7.481 7.479 8.386", "N 2.993 5.984 8.359", "Ti 8.977 8.975 10.481", "N 4.489 7.479 10.481", "Ti 10.473 10.471 12.597", "N 5.985 8.975 12.597", "Ti 12.008 12.007 14.688", "N 7.481 10.471 14.697", "Ti 13.465 13.464 16.698", "N 9.069 11.875 16.827", "Si 10.473 10.471 16.660"]}}, "clean_slab_r2SCAN": {"work_function_eV": 2.76, "largest_move_from_the_crystal's_sites_ang": 0.13}, "rigid_opening_with_guests_r2SCAN": {"columns": ["opening_ang", "energy_J_per_m2", "traction_GPa"], "rows": ["0 | 0.0 | 0.03", "0.25 | 0.496 | 31.1", "0.37 | 0.888 | 33.2", "0.45 | 1.154 | 32.5", "0.65 | 1.762 | 27.5", "0.9 | 2.353 | 19.2", "1.4 | 3.01 | 7.9", "2.2 | 3.372 | 2.39", "apart | 3.621 | –"]}, "rigid_opening_clean_r2SCAN": {"columns": ["opening_ang", "energy_J_per_m2", "traction_GPa"], "rows": ["0 | 0.0 | -0.44", "0.25 | 0.461 | 29.4", "0.38 | 0.867 | 32.0", "0.45 | 1.091 | 31.7", "0.65 | 1.693 | 27.5", "0.9 | 2.293 | 19.7", "1.4 | 2.967 | 8.1", "2.2 | 3.341 | 2.48", "apart | 3.642 | –"]}, "run_times": ["r²SCAN relaxation of the crystal, in VASP (2 atoms): 165 s on 16 vCPUs (AMD EPYC).", "a search of cuts and their faces on the learned potential PET-MAD (12 atoms): 107 s on 16 vCPUs (AMD EPYC).", "r²SCAN relaxation of a slab, in VASP (12 atoms): 545 s on 16 vCPUs (AMD EPYC).", "r²SCAN trial of moments, in VASP (12 atoms): 229 s on 16 vCPUs (AMD EPYC).", "r²SCAN relaxation of a slab, from a shake, in VASP (12 atoms): 554 s on 16 vCPUs (AMD EPYC).", "a search of faces in a wider cell on the learned potential PET-MAD (48 atoms): 321 s on 16 vCPUs (Intel Xeon).", "r²SCAN relaxation of a slab, in VASP, 2 runs (48 atoms): 872 to 1,845 s each on 32 vCPUs (AMD EPYC, Intel Xeon).", "r²SCAN trial of moments, in VASP (48 atoms): 2,913 s on 32 vCPUs (Intel Xeon).", "r²SCAN relaxation of a slab, from a shake, in VASP (48 atoms): 5,704 s on 32 vCPUs (AMD EPYC).", "a search of a guest's sites on the learned potential PET-MAD (48 atoms): 134 s on 16 vCPUs (AMD EPYC).", "r²SCAN single point of the closed cell, in VASP, 3 runs (48 atoms): 550 to 1,083 s each on 32 vCPUs (AMD EPYC, Intel Xeon).", "r²SCAN single point of a slab, in VASP, 4 runs (48 atoms): 1,246 to 4,098 s each on 32 vCPUs (AMD EPYC, Intel Xeon).", "r²SCAN single point of a partly opened cut, in VASP, 14 runs (48 atoms): 808 to 1,717 s each on 32 vCPUs (AMD EPYC, Intel Xeon).", "PBEsol relaxation of the crystal, in VASP (2 atoms): 27 s on 16 vCPUs (AMD EPYC).", "PBEsol single point of the closed cell, in VASP, 2 runs (48 atoms): 592 to 704 s each on 32 vCPUs (AMD EPYC).", "PBEsol single point of a slab, in VASP, 4 runs (48 atoms): 696 to 916 s each on 32 vCPUs (AMD EPYC, Intel Xeon).", "PBEsol single point of a partly opened cut, in VASP, 2 runs (48 atoms): 617 to 902 s each on 32 vCPUs (AMD EPYC, Intel Xeon).", "RPBE relaxation of the crystal, in VASP (2 atoms): 20 s on 16 vCPUs (AMD EPYC).", "RPBE single point of the closed cell, in VASP, 2 runs (48 atoms): 833 to 1,257 s each on 32 vCPUs (AMD EPYC).", "RPBE single point of a slab, in VASP, 4 runs (48 atoms): 890 to 1,380 s each on 32 vCPUs (AMD EPYC).", "RPBE single point of a partly opened cut, in VASP, 2 runs (48 atoms): 835 to 990 s each on 32 vCPUs (AMD EPYC, Intel Xeon).", "r²SCAN+rVV10 single point of the closed cell, in VASP, 2 runs (48 atoms): 923 to 1,166 s each on 32 vCPUs (AMD EPYC).", "r²SCAN+rVV10 single point of a slab, in VASP, 4 runs (48 atoms): 1,050 to 2,690 s each on 32 vCPUs (AMD EPYC, Intel Xeon).", "r²SCAN+rVV10 single point of a partly opened cut, in VASP, 2 runs (48 atoms): 1,214 to 1,867 s each on 32 vCPUs (AMD EPYC).", "r²SCAN relaxation of the crystal with its guest, in VASP (48 atoms): 3,326 s on 32 vCPUs (AMD EPYC)."]}